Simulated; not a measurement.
{"reaction": "MoO2Br2 + Si(NH2)4 → MoO2(NH2)Br + SiBr(NH2)3", "site": "Si(NH2)4 stands for an amino group. The surface is silicon nitride.", "what": "Exchange. It breaks Mo–Br and Si–N, and makes Mo–N and Si–Br.", "about": "In area-selective deposition, unwanted growth often starts at a few sites or flaws of the surface that should stay bare. This is one first reaction at such a site, of a precursor, a fragment of one, an inhibitor, a co-reactant or a by-product. The second reactant is a small molecule that stands for one site of a surface, and its other groups only cap the bonds that would go on into the solid. It's free in the gas, so it lacks the solid's stiffness, crowding and neighbouring sites, and a cap that bends round and binds can set a value or a trend. Each molecule is taken as a monomer, though some dimerise, as many of Al's do. The entropies and rates are those of two free molecules, so they don't give a chance of sticking to a surface. The reaction was listed by rule, so the same pair may react faster in another way, and its molecules may never have been made. A complex may be held by a cap, and needn't be the lowest. Formulas show which atoms were joined at the start, and no multiple bonds.", "method": {"program": "PySCF 2.15.1, in Gaussian basis sets with density fitting. Elements beyond Kr have scalar-relativistic core potentials, and lighter ones no relativity.", "search": "The learned potential OrbMol-v2 searched each molecule's shapes, conformers and spins. It sought the path from random guesses with the bonds half made, and by drawing the free molecules together, and followed each saddle down on both sides. Isomers of one complex are taken to interconvert freely.", "structures": "The lowest few forms of each molecule and the lowest path's saddles were relaxed in ωB97X-D3(BJ), in def2-TZVP with def2-SVP on C and H. So were that path's intermediates, and the reactants' complex and the deepest one where the potential binds them by over 34 kJ/mol, in one whole spin. That functional also gave the harmonic vibrations (by finite differences), the dipoles, the Mayer bond orders and the Hirshfeld charges, whose free atoms are spherical, spin-restricted Hartree–Fock ones. A structure that is marked as repeated is ωB97X-V's instead, as are its vibrations.", "energies": "Single points on those structures in def2-TZVPD, with no counterpoise correction. ωB97M-V is the main method, and each molecule has the spin that is lowest in it. Open shells are unrestricted, and so is a singlet saddle, pair's complex or molecule with a partly filled d shell, where ωB97X-D3(BJ) finds that lower. Those states were tested for stability only in that functional, from which the others start. The d⁰ molecules of Cr, Ru and Os were tested too, unless a doubt says otherwise, but are taken as open shells only where all four functionals prefer that by 8 kJ/mol or more, since exact exchange favours it. Other singlet molecules are restricted and untested. r²SCAN has no exact exchange, and usually puts barriers too low. Spin–orbit coupling is left out, but for the levels of free O, OH and halogen atoms, which are from separate first-order PBE0 runs in our DFT code.", "CCSD(T)": "On restricted Hartree–Fock orbitals with a frozen core, in def2-TZVPP, plus MP2's change on going to def2-QZVPP. It isn't extrapolated to a complete basis. Transition metals' outer s and p shells, and the d shells of Ga to Br and In to I, are correlated in these valence bases with no counterpoise correction, which overbinds their saddles and complexes (by up to 26 kJ/mol, or 39%, in a few tests in MP2).", "thermal_terms": "Ideal gases at 1 bar, of rigid rotors with unscaled harmonic vibrations, each in one conformer. The entropy of modes under about 100 cm⁻¹ is damped by Grimme's formula. All the methods share these terms.", "rates": "Transition-state theory from the free reactants over each saddle, with Eckart's tunnelling. That is in series with their meeting, as hard spheres 5 Å across, and with the products' parting, by detailed balance with such a meeting (or for a single product, with its falling apart at kT/h). They're forward rates, in the limit of high pressure, with any complex in a steady state. An error of 10 kJ/mol changes one eightfold at 300 °C. The shared entropies' error can be tenfold too, and isn't in the spread."}, "known_errors": ["Against measurements on small molecules, ωB97M-V missed three of our five marks. Its reaction enthalpies are off by 7 kJ/mol on average (8%) in 27 cases with no transition metal, which passed, and by 20 (24%) in 14 with one, which missed. Its 16 rates of abstraction are off threefold on average, which passed. Its 12 other rates are off twentyfold, and their changes between like cases by 106%, which missed. The worst are its only two of transition metals: Ti(NMe2)4 with NH3 is ten million times too slow, for no known reason, and Fe(CO)4 with H2, which changes spin, 20,000 times too fast. Its 20 activation energies are off by 7 kJ/mol (42%), which missed. In that order CCSD(T), which lacks that Ti case, is off by 6%, 16%, elevenfold, eightfold and 21%. Four more cases have no calculated rate. Nearly all the rates are of silanes and germanes, and none is of Mo, W, Ru, Rh or Ir, nor of an exchange between centres, a silylation, an addition to an oxo or a transfer of O.", "In 47 random cases with a rate, most of them small, a separate search from other random starts gave one over ten times higher in 1 (2%), by 300,000 times, and over ten times lower in 2.", "DFT refines only the potential's lowest saddle for a stage, unless that fails. ", "No site's model was checked against a measurement on a surface. So a small difference between two sites may be chance."], "molecules": {"MoO2Br2": {"spin": "singlet", "reacting_bonds": ["Mo–Br 2.38 Å, order 1.03"], "charges_e": ["Mo +0.83"], "dipole_D": 1.25, "symmetry_number": 2}, "Si(NH2)4": {"spin": "singlet", "reacting_bonds": ["Si–N 1.72 Å, order 1.18"], "charges_e": ["Si +0.46"], "dipole_D": 0.01, "symmetry_number": 4}, "MoO2(NH2)Br": {"spin": "singlet", "reacting_bonds": ["Mo–N 1.91 Å, order 1.11"], "charges_e": ["Mo +0.88"], "dipole_D": 3.85, "symmetry_number": 1}, "SiBr(NH2)3": {"spin": "singlet", "reacting_bonds": ["Si–Br 2.24 Å, order 1.05"], "charges_e": ["Si +0.43"], "dipole_D": 2.72, "symmetry_number": 1}}, "reaction_enthalpy_at_298_K_kJ_mol": {"ωB97M-V": 3.4, "PW6B95-D3(BJ)": 8.9, "PBE0-D3(BJ)": 4.9, "r²SCAN-D4": 8.7, "CCSD(T)": 14.5, "range": "11.1 kJ/mol, 137% of their mean size", "signs": "agree"}, "of_which_zero_point_kJ_mol": -2.8, "reaction_entropy_at_298_K_J_mol_K": 26.1, "ωB97M-V_reaction_free_energy_at_1_bar_kJ_mol": {"100 °C": -6.5, "200 °C": -9.4, "300 °C": -12.3, "400 °C": -15.3}, "paths": [{"whole_spin": "singlet", "tries": 224, "path": "The lowest found. A lower one may exist.", "stages": [{"repeated": "So it was repeated in ωB97X-V, which gave any structure and vibrations here.", "saddle_between": "the reactants' complex and the products' complex, by descents on the potential, whose saddle is like this one", "imaginary_mode_cm-1": "57i", "enthalpy_over_the_free_reactants_at_298_K_kJ_mol": {"ωB97M-V": -9.8, "PW6B95-D3(BJ)": -11.6, "PBE0-D3(BJ)": -11.6, "r²SCAN-D4": -0.9, "range": "10.7 kJ/mol, 126% of their mean size", "signs": "too near zero to tell"}, "of_which_zero_point_kJ_mol": 12.3, "entropy_at_298_K_J_mol_K": -202.5, "parting": ["Mo–Br 3.00 Å, order 0.35", "Si–N 1.96 Å, order 0.77"], "forming": ["Mo–N 2.15 Å, order 0.62", "Si–Br 2.44 Å, order 0.80"], "other_bonds_between_the_two": ["Mo–N 2.33 Å, order 0.42"], "charge_on_the_first_reactants_atoms_e": -0.19, "structure_Å": "Mo 0.00 0.00 0.00; Br -0.93 -1.01 2.66; Br 1.06 1.89 1.17; O 1.15 -1.21 0.09; O -0.07 0.46 -1.60; N -1.69 -1.34 -0.04; H -1.41 -2.28 0.23; H -2.09 -1.38 -0.98; Si -2.83 -0.41 1.25; N -4.20 -1.18 0.57; H -5.13 -0.99 0.91; H -4.17 -1.91 -0.12; N -3.70 0.34 2.56; H -4.35 -0.25 3.07; H -3.16 0.87 3.24; N -2.01 1.04 0.55; H -1.97 1.85 1.17; H -2.43 1.36 -0.32"}], "lowest_complexes_found": [{"what": "the reactants' complex", "enthalpy_over_the_free_reactants_at_298_K_kJ_mol": {"ωB97M-V": -110.2, "PW6B95-D3(BJ)": -106.7, "PBE0-D3(BJ)": -104.4, "r²SCAN-D4": -92.8, "range": "17.4 kJ/mol, 17% of their mean size", "signs": "agree"}, "entropy_at_298_K_J_mol_K": -186.5, "parting": ["Mo–Br 2.52 Å, order 0.87", "Si–N 1.77 Å, order 1.00"], "forming": ["Mo–N 2.39 Å, order 0.34", "Si–Br 3.50 Å, order 0.04"], "other_bonds_between_the_two": ["Mo–N 2.39 Å, order 0.34"], "charge_on_the_first_reactants_atoms_e": -0.29}]}], "rates": {"°C": [100, 200, 300, 400], "log10_rate_constant_cm3_per_molecule_and_s": {"ωB97M-V": [-15.7, -15.9, -16.0, -16.1], "PW6B95-D3(BJ)": [-15.4, -15.7, -15.8, -15.9], "PBE0-D3(BJ)": [-15.4, -15.7, -15.8, -15.9], "r²SCAN-D4": [-16.9, -16.9, -16.8, -16.8], "range": [1.5, 1.2, 1.0, 0.9]}, "ωB97M-V_log10_chance_per_collision": [-6.1, -6.4, -6.5, -6.6], "ωB97M-V_limited_at_300_°C_by": "a saddle", "ωB97M-V_tunnelling_factor_at_the_highest_saddle": [1.0, 1.0, 1.0, 1.0]}, "doubts": ["Some of these results are doubtful; see the notes after them."], "notes_on_the_results": {"doubts": ["The pair has a bound form at -110 kJ/mol in ωB97M-V, far under both the free reactants and the products. Unless only a cap holds that, the molecule may stay on the site instead, or react in another way.", "The highest saddle is also held by another of the model's groups (Mo–N 2.33 Å, order 0.42). Unless that is a neighbouring group of the site itself, a surface may not offer it, so the saddle may lie too low.", "DFT didn't confirm the potential's lowest saddle for a stage of the singlet path, so the one given is from its next, which was up to 39 kJ/mol higher.", "Its highest saddle lies below the free reactants in electronic energy, where transition-state theory overstates the rate. No barrier was sought on the way into the complex before it."]}, "run_times": ["search over shapes, conformers and spins, with the learned potential OrbMol-v2, 4 runs (5 to 13 atoms): 17 to 44 s each on 4 vCPUs (AMD EPYC, Intel Xeon).", "ωB97X-D3(BJ) relaxations and vibrations, and single points in four functionals, in PySCF, 4 runs (5 to 13 atoms): 206 to 280 s each on 8 vCPUs (AMD EPYC, Intel Xeon).", "search for a reaction's path, with the learned potential OrbMol-v2, 2 runs (18 atoms): 652 to 919 s each on 16 vCPUs (AMD EPYC).", "ωB97X-D3(BJ) saddle search and vibrations, and single points in four functionals, in PySCF (18 atoms): 24,075 s on 16 vCPUs (AMD EPYC).", "ωB97X-V saddle search and vibrations, and single points in four functionals, in PySCF (18 atoms): 8,624 s on 32 vCPUs (AMD EPYC).", "ωB97X-D3(BJ) relaxation of a complex, its vibrations, and single points in four functionals, in PySCF (18 atoms): 2,575 s on 16 vCPUs (AMD EPYC).", "CCSD(T) in a triple-zeta basis, and MP2 in that and a quadruple-zeta one, in PySCF, 3 runs (5 to 13 atoms): 614 to 796 s each on 8 vCPUs (AMD EPYC).", "CCSD(T) in a triple-zeta basis, and MP2 in that and a quadruple-zeta one, in PySCF (11 atoms): 594 s on 16 vCPUs (AMD EPYC)."]}